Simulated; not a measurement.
{"material": "R3m Ga₃PO₇(11-20) on F-43m SiC(100)", "family": "junctions of semiconductors and insulators", "design": {"substrate": "SiC", "film": "Ga3PO7", "fit": 1}, "method": "One abrupt interface between two stoichiometric slabs in vacuum, at 0 K, with the film strained to the substrate. Indices are on the axes of each space group's standard setting. Each crystal was relaxed beforehand in r²SCAN+rVV10 in VASP. The learned potential PET-MAD ranked its faces and endings, and with D3 chose the arrangement, and but for magnetic metals and some other magnets set the film's thinning and inner displacements and each slab's far face, which DFT holds as they are. r²SCAN+rVV10 in our DFT code (PAW, 480 eV, dipole correction) relaxed up to 6 Å on each side of the interface, and the same atoms of each slab alone, for up to three pairs of endings. The values are those of the pair with the highest work of separation less the cost of its two cuts, which is the potential's less what the bare slabs gain in DFT. Band edges are those of the unstrained bulk crystals in HSE06, plus any spin–orbit shift from r²SCAN in VASP, lined up by the atoms' potentials in each slab's middle, and followed to the interface along any field there.", "check_against_measurements": {"summary": "The valence offsets were compared with published measurements on 103 pairs, whatever face was measured, and the conduction offsets on 40, many of them derived from measured gaps. They were 0.91 and 0.93 eV off (root mean square). Half of the valence offsets were within 0.38 eV, but 19 missed by over 1 eV, and the worst by 3.9 eV. Sorted afterwards, those with a face that is said to be made neutral by a partly filled plane, or with a warning of a field, did no better than predicting no change, and those with a gap of over 6 eV were about 1.2 eV off. The work and the dipole are unchecked. About a fifth of the library was added after this comparison: most of its magnets, ordered alloys and semimetals, every crystal of over 24 atoms, and those with Pr, Nd or a noble gas.", "properties": {"valence offset": {"bar": "missed, with a mean error in a change of 0.92 eV, against a bar of 0.35 and 1.76 for predicting no change", "least_change_taken_as_resolved": "0.95 eV"}, "conduction offset": {"bar": "missed, with a mean error in a change of 0.70 eV, against a bar of 0.35 and 1.42 for predicting no change", "least_change_taken_as_resolved": "0.95 eV"}}}, "known_limit": "Our DFT code often warns that a k-mesh, which is shifted off Γ, lacks the crystal's symmetry. For 107 bulk crystals with that warning, the HSE06 gaps were within 0.1 eV of VASP's. Its effect on the slabs is untested.", "warnings": ["Nothing tests how far the two crystals would react in time, or whether this interface could be grown. Other faces, endings or oxygen contents can give very different values."], "caution": "Some of these results are doubtful; see the notes after them.", "substrate": {"formula": "SiC", "space_group": "F-43m", "lattice_lengths_A": [4.35, 4.35, 4.35], "face": "(100)", "cells_in_the_ending": 2, "outer_planes_before_relaxing": "Si, C₂ at 1.1 Å, Si₂ at 2.2 Å", "on_the_relaxed_bare_face": "each element's outermost atom lies at a depth of 0.0 Å for Si and 1.7 Å for C", "hse06_gap_eV": 2.22, "r2scan_rvv10_gap_without_spin_orbit_coupling_eV": 1.68, "spin_orbit_coupling_included": false, "bare_ionisation_energy_eV": 6.47, "bare_electron_affinity_eV": 4.25}, "film": {"formula": "Ga3PO7", "space_group": "R3m", "lattice_lengths_A": [7.89, 7.89, 6.735], "face": "(11-20)", "cells_in_the_ending": 1, "outer_planes_before_relaxing": "GaO₂, GaPO₃ at 1.5 Å, GaO₂ at 3.0 Å", "on_the_relaxed_bare_face": "each element's outermost atom lies at a depth of 0.0 Å for O, 0.5 Å for Ga and 1.3 Å for P", "note": "The lattice lengths are the unstrained crystal's, and the bare levels the strained film's.", "hse06_gap_eV": 5.47, "r2scan_rvv10_gap_without_spin_orbit_coupling_eV": 4.2, "spin_orbit_coupling_included": true, "bare_ionisation_energy_eV": 9.25, "bare_electron_affinity_eV": 3.79}, "fit": "2 cells of Ga₃PO₇(11-20) on 6 of SiC(100), with [1-102] along [01-1], in 56.8 Å² and 218 atoms; the film is strained by −3.1% and −4.5% in the plane and +4.2% along its normal", "values": {"valence_offset_eV": -2.67, "conduction_offset_eV": 0.58, "work_of_separation_J_per_m2": 3.32, "shortest_distance_across_A": 1.59, "interface_dipole_eV": 0.11, "alignment": "straddling (type I), with the lower conduction edge in SiC and the higher valence edge in SiC"}, "standard_errors": {"work_of_separation_J_per_m2": 0.19, "valence_offset_eV": 0.39, "conduction_offset_eV": 0.39, "interface_dipole_eV": 0.9, "shortest_distance_across_A": 0.04}, "definitions": {"valence_offset_eV": "The film's valence edge less the substrate's.", "conduction_offset_eV": "The film's conduction edge less the substrate's.", "work_of_separation_J_per_m2": "The energy to part the interface into two relaxed slabs, with the film still strained.", "shortest_distance_across_A": "The shortest distance between an atom of the substrate and one of the film.", "interface_dipole_eV": "How far joining raises the film's levels against the substrate's, from where a common vacuum level puts them.", "standard_errors": "Rough allowances for tied endings, a field in a slab, charge in r²SCAN's bands or a semimetal's gap on the k-mesh. They aren't statistical, and leave out the method's own error."}, "search": ["the learned potential PET-MAD, with D3's dispersion, relaxed 32 placings of 4 pairs of endings, and has a work of separation of 3.50 J/m² for this one", "SiC(100) is made neutral by a partly filled outer plane, and ends, before relaxing and in 2 cells of its face, in Si, C₂ at 1.1 Å, Si₂ at 2.2 Å", "Ga₃PO₇ ends, before relaxing and in one cell of its face, in GaO₂, GaPO₃ at 1.5 Å, GaO₂ at 3.0 Å"], "other_endings": ["in the same DFT with SiC ending in C, Si₂ at 1.1 Å, C₂ at 2.2 Å, which ranks 0.03 J/m² behind: valence offset −2.73 eV, conduction offset +0.51 eV, dipole −1.69 eV and work of separation 3.71 J/m², with a bare ionisation energy of 8.21 eV for SiC and O–Si nearest across (its joined cell's furthest atom, of O, moved 1.87 Å; less sure, for states deep in a bare slab's gap, a rearranged joined cell and the start of a reaction or of mixing)", "in the same DFT with Ga₃PO₇ ending in Ga, O₂ at 1.0 Å, GaPO₃ at 2.4 Å, which ranks 0.03 J/m² behind: valence offset −3.45 eV, conduction offset −0.21 eV, dipole −0.53 eV and work of separation 3.49 J/m², with a bare ionisation energy of 9.40 eV for Ga₃PO₇ and O–Si nearest across (its joined cell's furthest atom, of Ga, moved 2.60 Å; less sure, for a field in a slab, a rearranged joined cell and a rearranged bare slab)", "another pair of endings ties with the first, in this ranking or in the potential's alone, so its values could have come first"], "bonding": "shortest distance across 1.59 Å (O–Si, the film's atom first); contacts within 1.17 times their covalent radii and 0.7 Å of both atoms' shortest: O–Si 7.0 per nm² at 1.59–1.71 Å, Ga–C 5.3 per nm² at 2.03–2.14 Å, Ga–Si 1.8 per nm² at 2.40 Å", "structure": {"cell_A": [[0.0, 6.152, 0.0], [-9.228, -3.076, 0.0], [0.0, 0.0, 53.76]], "symbols": "Si C C Si Si C C Si Si C C Si Si C C Si Si C C Si Si C C Si Si C C Si Si C C Si Si C C Si Si C C Si Si C C Si Si C C Si Si C C Si Si C C Si Si C C Si Si C C Si Si C C Si Si C C Si Si C C Si Si C C Si Si C C Si Si C C Si Si C C Si Si C C Si Si C C Si Si C C Si Si C C Si Ga O O Ga P O O O O O Ga Ga O O Ga P O O O O O Ga Ga O O Ga P O O O O O Ga Ga O O Ga P O O O O O Ga Ga O O Ga P O O O O O Ga Ga O O Ga P O O O O O Ga Ga O O Ga P O O O O O Ga Ga O O Ga P O O O O O Ga Ga O O Ga P O O O O O Ga Ga O O Ga P O O O O O Ga", "substrate_atoms": 108, "positions_from_the_learned_potential_A": [[-7.7, -1.53, 6.59], [-7.69, -2.41, 8.23], [-4.61, 2.41, 8.24], [-9.23, -3.07, 9.17], [-6.15, 3.08, 9.17], [-6.07, -1.54, 10.28], [-6.23, 1.54, 10.28], [-7.69, -1.54, 11.34], [-7.69, 1.54, 11.41], [-7.69, 3.09, 12.46], [-4.61, 3.06, 12.46], [-9.23, 3.08, 13.54], [-6.15, 3.08, 13.54], [-6.15, -1.54, 14.63], [-6.15, 1.54, 14.63], [-7.69, -1.54, 15.72], [-7.69, 1.54, 15.72], [-7.69, 3.08, 16.81], [-4.61, 3.08, 16.81], [-9.23, 3.08, 17.9], [-6.15, 3.08, 17.9], [-6.15, -1.54, 18.98], [-6.15, 1.54, 18.98], [-7.69, -1.54, 20.07], [-7.69, 1.54, 20.07], [-7.69, 3.07, 21.13], [-4.61, 3.08, 21.17], [-0.01, 6.14, 22.19], [-6.17, 3.09, 22.24], [-6.2, -1.53, 23.33], [-6.18, 1.56, 23.33], [-7.74, -1.56, 24.44], [-7.76, 1.55, 24.38], [-7.73, 3.03, 25.61], [-4.57, 3.13, 25.39], [-6.08, 2.8, 26.21], [-1.55, 4.62, 6.59], [-1.54, 3.75, 8.23], [-7.69, -0.66, 8.24], [-3.08, 3.08, 9.17], [-0.0, 3.08, 9.17], [-9.15, 1.54, 10.28], [-0.08, 1.54, 10.28], [-1.54, 4.62, 11.34], [-1.54, 1.54, 11.41], [-1.54, 3.09, 12.46], [-7.69, -0.01, 12.46], [-3.08, 3.08, 13.54], [-9.23, 0.0, 13.54], [-9.23, 1.54, 14.63], [-9.23, -1.54, 14.63], [-1.54, 4.61, 15.72], [-1.54, 1.54, 15.72], [-1.54, 3.08, 16.81], [-7.69, -0.0, 16.81], [-3.08, 3.08, 17.9], [-9.23, -0.0, 17.9], [-9.23, 1.54, 18.98], [-9.23, -1.54, 18.98], [-1.54, 4.61, 20.07], [-1.54, 1.54, 20.07], [-1.53, 3.07, 21.15], [-7.7, 0.0, 21.15], [-3.05, 3.08, 22.26], [-0.01, 3.06, 22.25], [-0.03, 4.65, 23.29], [-9.22, -1.61, 23.3], [-1.49, 4.62, 24.49], [-1.48, 1.46, 24.46], [-1.16, 3.0, 25.43], [-8.02, 0.02, 25.38], [-9.16, 0.01, 26.76], [-4.62, 1.55, 6.59], [-4.61, 0.67, 8.23], [-1.54, 5.49, 8.24], [-6.15, 0.0, 9.17], [-3.08, 0.0, 9.17], [-2.99, 1.54, 10.28], [-3.16, 4.62, 10.28], [-4.61, 1.54, 11.34], [-4.61, -1.54, 11.41], [-4.61, 0.02, 12.46], [-1.54, -0.01, 12.46], [-6.15, 0.0, 13.54], [-3.08, -0.0, 13.54], [-3.08, 1.54, 14.63], [-3.08, 4.61, 14.63], [-4.61, 1.54, 15.72], [-4.61, 4.61, 15.72], [-4.61, -0.0, 16.81], [-1.54, -0.0, 16.81], [-6.15, -0.0, 17.9], [-3.08, -0.0, 17.9], [-3.08, 1.54, 18.98], [-3.08, 4.61, 18.98], [-4.61, 1.54, 20.07], [-4.61, 4.61, 20.07], [-4.61, -0.0, 21.18], [-1.54, -0.0, 21.13], [-6.17, 0.01, 22.25], [-3.05, -0.0, 22.26], [-3.02, 1.54, 23.34], [-3.03, 4.61, 23.36], [-4.59, 1.54, 24.39], [-4.64, -1.48, 24.36], [-4.64, 0.04, 25.37], [-1.55, 0.0, 25.67], [-3.24, -0.07, 26.46], [-0.06, 0.13, 46.68], [-5.43, 3.17, 47.17], [-8.37, -1.26, 46.87], [-6.42, 2.48, 45.76], [-7.52, -0.51, 45.8], [-6.16, -1.23, 45.48], [-8.18, 2.88, 45.23], [-7.05, 0.82, 46.42], [-8.19, -0.43, 44.45], [-5.65, 2.67, 44.02], [-0.21, 5.88, 43.87], [-0.16, 2.89, 43.01], [-5.51, -0.36, 42.97], [-8.19, 2.23, 42.63], [-6.54, -0.54, 41.41], [-7.34, 2.53, 41.41], [-6.21, 1.45, 41.41], [-8.37, -0.25, 41.41], [-6.53, 3.79, 41.41], [-8.15, 2.29, 40.15], [-5.55, -0.39, 39.83], [-0.17, 2.85, 39.84], [-0.17, 5.93, 38.87], [-5.55, 2.69, 38.88], [-8.15, -0.79, 38.56], [-6.54, 2.54, 37.3], [-7.34, -0.55, 37.3], [-6.21, -1.63, 37.3], [-8.37, 2.83, 37.3], [-6.53, 0.71, 37.3], [-8.15, -0.78, 36.04], [-5.55, 2.69, 35.71], [-0.17, 5.93, 35.73], [-0.17, 2.86, 34.76], [-5.55, -0.39, 34.77], [-8.15, 2.29, 34.45], [-6.54, -0.54, 33.19], [-7.34, 2.53, 33.19], [-6.21, 1.45, 33.19], [-8.37, -0.25, 33.19], [-6.53, 3.79, 33.19], [-8.13, 2.32, 31.91], [-5.55, -0.39, 31.55], [-0.21, 2.88, 31.67], [-0.15, 6.01, 30.64], [-5.63, 2.64, 30.7], [-8.2, -0.78, 30.38], [-6.68, 2.46, 29.23], [-7.48, -0.68, 29.06], [-6.28, -1.6, 29.08], [-8.42, 2.95, 29.05], [-7.0, 0.7, 28.69], [-8.5, -1.09, 27.84], [-5.62, 2.63, 27.72], [-9.2, 2.96, 27.09], [-4.67, -1.41, 46.68], [-0.82, 4.7, 47.17], [-3.76, 0.28, 46.87], [-1.81, 4.02, 45.76], [-2.9, 1.03, 45.8], [-1.55, 0.31, 45.48], [-3.57, 4.42, 45.23], [-2.44, 2.35, 46.42], [-3.58, 1.11, 44.45], [-1.04, 4.2, 44.02], [-4.83, 4.34, 43.87], [-4.77, 1.36, 43.01], [-0.9, 1.18, 42.97], [-3.57, 3.77, 42.63], [-1.93, 1.0, 41.41], [-2.73, 4.06, 41.41], [-1.59, 2.99, 41.41], [-3.75, 1.29, 41.41], [-1.91, 5.33, 41.41], [-3.54, 3.83, 40.15], [-0.94, 1.15, 39.83], [-4.78, 1.32, 39.84], [-4.78, 4.39, 38.87], [-0.93, 4.22, 38.88], [-3.53, 0.75, 38.56], [-1.93, 4.08, 37.3], [-2.73, 0.99, 37.3], [-1.59, -0.09, 37.3], [-3.75, 4.37, 37.3], [-1.91, 2.25, 37.3], [-3.54, 0.76, 36.04], [-0.94, 4.22, 35.71], [-4.78, 4.39, 35.73], [-4.78, 1.32, 34.76], [-0.93, 1.15, 34.77], [-3.53, 3.83, 34.45], [-1.93, 1.0, 33.19], [-2.73, 4.06, 33.19], [-1.59, 2.99, 33.19], [-3.75, 1.29, 33.19], [-1.91, 5.33, 33.19], [-3.54, 3.84, 31.92], [-1.0, 1.18, 31.57], [-4.78, 1.31, 31.64], [-4.82, 4.34, 30.6], [-0.91, 4.3, 30.74], [-3.57, 0.94, 30.21], [-1.82, 4.12, 29.17], [-2.63, 1.09, 29.05], [-1.67, -0.11, 29.0], [-3.67, 4.06, 29.14], [-1.69, 2.27, 29.01], [-3.4, 1.08, 27.69], [-0.43, 4.28, 27.73], [-3.93, 3.92, 27.21]], "relaxed_positions_A": [[-7.7, -1.53, 6.59], [-7.69, -2.41, 8.23], [-4.61, 2.41, 8.24], [-9.23, -3.07, 9.17], [-6.15, 3.08, 9.17], [-6.07, -1.54, 10.28], [-6.23, 1.54, 10.28], [-7.69, -1.54, 11.34], [-7.69, 1.54, 11.41], [-7.69, 3.09, 12.46], [-4.61, 3.06, 12.46], [-9.23, 3.08, 13.54], [-6.15, 3.08, 13.54], [-6.15, -1.54, 14.63], [-6.15, 1.54, 14.63], [-7.69, -1.54, 15.72], [-7.69, 1.54, 15.72], [-7.69, 3.08, 16.81], [-4.61, 3.08, 16.81], [-9.23, 3.08, 17.9], [-6.15, 3.08, 17.9], [-6.15, -1.54, 18.98], [-6.15, 1.54, 18.98], [-7.69, -1.54, 20.07], [-7.69, 1.54, 20.07], [-7.68, 3.07, 21.14], [-4.61, 3.08, 21.18], [-0.01, 6.14, 22.18], [-6.17, 3.08, 22.26], [-6.2, -1.53, 23.36], [-6.18, 1.54, 23.36], [-7.76, -1.57, 24.44], [-7.77, 1.52, 24.38], [-7.71, 3.0, 25.62], [-4.55, 3.11, 25.42], [-6.06, 2.8, 26.25], [-1.55, 4.62, 6.59], [-1.54, 3.75, 8.23], [-7.69, -0.66, 8.24], [-3.08, 3.08, 9.17], [-0.0, 3.08, 9.17], [-9.15, 1.54, 10.28], [-0.08, 1.54, 10.28], [-1.54, 4.62, 11.34], [-1.54, 1.54, 11.41], [-1.54, 3.09, 12.46], [-7.69, -0.01, 12.46], [-3.08, 3.08, 13.54], [-9.23, 0.0, 13.54], [-9.23, 1.54, 14.63], [-9.23, -1.54, 14.63], [-1.54, 4.61, 15.72], [-1.54, 1.54, 15.72], [-1.54, 3.08, 16.81], [-7.69, 0.0, 16.81], [-3.08, 3.08, 17.9], [-9.23, 0.0, 17.9], [-9.23, 1.54, 18.98], [-9.23, -1.54, 18.98], [-1.54, 4.61, 20.07], [-1.54, 1.54, 20.07], [-1.54, 3.08, 21.16], [-7.7, 0.0, 21.16], [-3.05, 3.08, 22.27], [-0.01, 3.06, 22.25], [-0.03, 4.66, 23.28], [-9.23, -1.62, 23.29], [-1.48, 4.62, 24.49], [-1.47, 1.49, 24.45], [-0.87, 3.01, 25.39], [-8.31, -0.0, 25.33], [-9.11, 0.01, 26.92], [-4.62, 1.55, 6.59], [-4.61, 0.67, 8.23], [-1.54, 5.49, 8.24], [-6.15, 0.0, 9.17], [-3.08, 0.0, 9.17], [-2.99, 1.54, 10.28], [-3.16, 4.62, 10.28], [-4.61, 1.54, 11.34], [-4.61, -1.54, 11.41], [-4.61, 0.02, 12.46], [-1.54, -0.01, 12.46], [-6.15, 0.0, 13.54], [-3.08, 0.0, 13.54], [-3.08, 1.54, 14.63], [-3.08, 4.61, 14.63], [-4.61, 1.54, 15.72], [-4.61, 4.61, 15.72], [-4.61, 0.0, 16.81], [-1.54, 0.0, 16.81], [-6.15, 0.0, 17.9], [-3.08, 0.0, 17.9], [-3.08, 1.54, 18.98], [-3.08, 4.61, 18.98], [-4.61, 1.54, 20.07], [-4.61, 4.61, 20.07], [-4.61, -0.0, 21.19], [-1.55, -0.0, 21.13], [-6.17, 0.0, 22.26], [-3.05, 0.0, 22.27], [-3.02, 1.55, 23.36], [-3.05, 4.61, 23.38], [-4.58, 1.53, 24.42], [-4.65, -1.47, 24.42], [-4.69, 0.05, 25.45], [-1.59, 0.02, 25.67], [-3.27, -0.08, 26.52], [0.01, 0.21, 46.8], [-5.37, 3.26, 47.29], [-8.31, -1.17, 46.99], [-6.36, 2.57, 45.89], [-7.45, -0.42, 45.93], [-6.1, -1.14, 45.6], [-8.12, 2.97, 45.35], [-6.99, 0.9, 46.54], [-8.13, -0.34, 44.57], [-5.59, 2.76, 44.15], [-0.15, 5.97, 43.99], [-0.09, 2.98, 43.14], [-5.45, -0.27, 43.1], [-8.12, 2.32, 42.75], [-6.48, -0.45, 41.53], [-7.28, 2.62, 41.54], [-6.14, 1.54, 41.53], [-8.3, -0.16, 41.53], [-6.46, 3.88, 41.54], [-8.09, 2.38, 40.28], [-5.49, -0.3, 39.95], [-0.11, 2.94, 39.96], [-0.1, 6.02, 38.99], [-5.48, 2.78, 39.01], [-8.08, -0.7, 38.69], [-6.48, 2.63, 37.42], [-7.28, -0.46, 37.42], [-6.14, -1.54, 37.42], [-8.3, 2.92, 37.42], [-6.46, 0.8, 37.42], [-8.09, -0.69, 36.17], [-5.49, 2.78, 35.84], [-0.11, 6.02, 35.85], [-0.1, 2.95, 34.88], [-5.48, -0.3, 34.89], [-8.08, 2.38, 34.57], [-6.48, -0.45, 33.31], [-7.28, 2.62, 33.31], [-6.14, 1.54, 33.31], [-8.3, -0.16, 33.31], [-6.46, 3.88, 33.31], [-8.1, 2.4, 32.06], [-5.44, -0.31, 31.71], [-0.14, 2.98, 31.77], [-0.11, 6.06, 30.76], [-5.57, 2.72, 30.84], [-8.1, -0.52, 30.49], [-6.62, 2.6, 29.34], [-7.36, -0.51, 29.18], [-6.19, -1.48, 29.3], [-8.35, 3.04, 29.24], [-6.8, 0.82, 28.76], [-8.31, -0.98, 27.97], [-5.63, 2.86, 27.78], [-9.25, 2.92, 26.94], [-4.61, -1.32, 46.8], [-0.76, 4.79, 47.29], [-3.69, 0.37, 46.99], [-1.74, 4.11, 45.89], [-2.84, 1.12, 45.93], [-1.48, 0.4, 45.6], [-3.51, 4.51, 45.35], [-2.37, 2.44, 46.54], [-3.52, 1.2, 44.57], [-0.97, 4.29, 44.15], [-4.76, 4.43, 43.99], [-4.71, 1.45, 43.14], [-0.83, 1.27, 43.1], [-3.51, 3.86, 42.75], [-1.86, 1.09, 41.53], [-2.67, 4.15, 41.54], [-1.53, 3.08, 41.53], [-3.69, 1.38, 41.53], [-1.85, 5.41, 41.54], [-3.47, 3.92, 40.28], [-0.87, 1.24, 39.95], [-4.72, 1.41, 39.96], [-4.72, 4.48, 38.99], [-0.87, 4.31, 39.01], [-3.47, 0.84, 38.69], [-1.86, 4.17, 37.42], [-2.67, 1.08, 37.42], [-1.53, 0.0, 37.42], [-3.69, 4.46, 37.42], [-1.85, 2.34, 37.42], [-3.47, 0.85, 36.17], [-0.87, 4.31, 35.84], [-4.72, 4.48, 35.85], [-4.72, 1.41, 34.88], [-0.87, 1.24, 34.89], [-3.47, 3.92, 34.57], [-1.86, 1.09, 33.31], [-2.67, 4.15, 33.31], [-1.53, 3.08, 33.31], [-3.69, 1.38, 33.31], [-1.85, 5.41, 33.31], [-3.48, 3.92, 32.06], [-0.92, 1.27, 31.69], [-4.69, 1.39, 31.74], [-4.76, 4.42, 30.72], [-0.92, 4.36, 30.86], [-3.48, 1.09, 30.31], [-1.78, 4.2, 29.26], [-2.58, 1.15, 29.1], [-1.62, -0.04, 29.12], [-3.62, 4.15, 29.27], [-1.65, 2.35, 28.96], [-3.4, 1.07, 27.78], [-0.38, 4.34, 27.82], [-3.91, 3.9, 27.3]], "largest_force_eV_per_A": 0.178}, "notes_on_the_results": {"warnings": ["SiC's bare levels, and so the dipole, are those of its partly filled plane, and may be far from a real surface's. So may the line-up, where the crystals hardly bond.", "The crystals have begun to react or mix, and the values include that. These atoms have lost at least half of their shortest bonds to their own crystal, and are bonded to the other: 1 Ga of Ga₃PO₇ (from O to C)."]}, "run_times": ["structure search with the learned potential PET-MAD and D3 (218 atoms): 1,368 s on 16 vCPUs (AMD EPYC).", "r²SCAN+rVV10 potentials and edges of a bulk crystal in our DFT code, 2 runs (2 to 11 atoms): 6 to 20 s each on 16 vCPUs (AMD EPYC, Intel Xeon).", "HSE06 band edges of a bulk crystal in our DFT code, 2 runs (2 to 11 atoms): 8 to 11 s each on 16 vCPUs (AMD EPYC, Intel Xeon).", "r²SCAN+rVV10 relaxation of a slab in our DFT code, 7 runs (108 to 218 atoms): 98 to 1,436 s each on 16 vCPUs (AMD EPYC).", "r²SCAN+rVV10 single point of a slab in our DFT code, 7 runs (108 to 218 atoms): 27 to 205 s each on 16 vCPUs (AMD EPYC, Intel Xeon)."]}